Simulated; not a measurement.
{"formula": "Sc2CoCu2", "space_group": "I4/mmm", "property": "magnetocrystalline anisotropy and orbital moments", "method": {"name": "r²SCAN with spin–orbit coupling, in the projected form, by second variation, summed by tetrahedra", "program": "dft", "known_error": "On 20 ferromagnetic metals in our tests, given their measured structures and orders, it had the measured easy direction for 16 and the anisotropy constant within a factor of two for 10, but another order can reverse its sign. r²SCAN has no unique form for spins that can tilt. On 60 random magnets with small cells, in the DFT code but with smearing, older PAW data and coarser k-meshes, the spin–orbit part in its multicollinear form, which we trust less, differed from the projected form's by a median of 21%, and had the other sign for 6. In the projected form, second variation came within 10% of self-consistent runs for 56 of the 58 of those that had both."}, "notes": ["The anisotropy is for 0 K, and includes the dipolar energy. We haven't tested the orbital moments against measurements.", "The remaining notes are on the crystal's structure and ground state.", "r²SCAN can give a metal moments that are too large, or that the real one lacks, and can choose the wrong order."], "caution": "Some of these results are doubtful; see the notes after them.", "values": {"anisotropy_constant_MJ_per_m3": -0.013, "anisotropy_energy_meV_per_magnetic_atom": -0.0063, "easy_plane_at_right_angles_to": "c", "direction_is_clear_of_the_k_point_error": true, "orbital_moments_μB": {"spins along c": {"Sc": -0.006, "Co": 0.043}, "spins along a": {"Sc": -0.004, "Co": 0.044}}}, "structure": {"cell": {"a": 3.199, "c": 14.799}, "sites": [["Sc", "4e", 0, 0, 0.3974], ["Co", "2a", 0, 0, 0], ["Cu", "4e", 0, 0, 0.21]], "relaxed_in": "r²SCAN", "starting_structure": "a guess, made by putting other elements into another crystal's structure, and relaxing or resizing it with learned potentials"}, "ground_state": {"method": "r²SCAN", "program": "dft", "energy_above_hull_meV_per_atom": 0, "magnetic_order": "ferromagnetic", "kind_of_order_is_decided_in_this_method": false}, "notes_on_the_results": {"notes": ["Spin–orbit coupling is added to the collinear state by second variation. In r²SCAN the spin moments within atomic spheres are Sc −0.21, Co 1.28 μB.", "The spins lie in the plane at right angles to c. Along c they cost 0.0063 meV per magnetic atom more, so K = −0.0134 MJ/m³, to within about 0.0007 from the k-points and how they are summed.", "In meV per magnetic atom, the energy along a less that along c is made of −0.0009 from spin–orbit coupling in second variation with smearing, +0.0000 from removing the smearing and −0.0054 from the dipolar fields between the atoms (without a sample's shape). Half the change in each element's spin–orbit energy is Sc +0.0068, Co −0.0070, Cu −0.0008. That splits what two elements cause together equally between them, and would add up to the first part if second order were exact.", "Orbital moments are means over a site's atoms, projected on orthogonalised (Löwdin) atomic orbitals, in second variation, and positive where parallel to the atom's spin.", "The elements' parts nearly cancel, so second variation may be far off a self-consistent result.", "The dipolar part is summed over the spin density of the run without spin–orbit coupling. It leaves out each atom's field on itself, taking an atom to be all the points that lie nearest to it. With touching spheres as the atoms, it would be −0.0047 meV per magnetic atom, in place of −0.0054.", "In its projected form, r²SCAN sees the spin density only along the direction that is being tested, so a tilt of the spins away from that direction has no exchange field.", "The finest k-mesh has 4,096 points. The directions' energies are summed on it by tetrahedra, which have no smearing but converge more slowly with the k-mesh. The density, the spin and orbital moments and the elements' shares have a Gaussian smearing of 0.1 eV. The PAW data and the cutoff, of 561 eV, are the defaults of the DFT code.", "The remaining notes are on the crystal's structure and ground state.", "The magnetic order is undecided, since the lowest states are too close to rank with confidence."]}, "run_times": {"this_property": ["r²SCAN single point (5 atoms, 512 k-points, spin-polarised): 17 s on 4 vCPUs (Intel Xeon).", "NumPy and SciPy, dipolar sum over the spin density: 3 s on 4 vCPUs (Intel Xeon).", "r²SCAN single point with force-theorem magnetic anisotropy, continued from the converged state, 2 runs (5 atoms, 512 k-points, spin-polarised): 52 s and 2.5 min (4,096-point k-mesh for the non-self-consistent bands) on 4 vCPUs (Intel Xeon).", "Together these used 15 vCPU-minutes."]}}